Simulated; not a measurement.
{"formula": "GeNb4Se8", "space_group": "P6_3/mmc", "property": "Bader charges", "method": {"name": "r²SCAN, with Bader's analysis of the density", "program": "our DFT code", "known_error": "In our tests on over 100 crystals, our DFT code's and VASP's mean charges of an element differed by 0.01 e in the median, and by about 0.3 e at most, in perchlorates, where our DFT code's match a calculation with all the electrons."}, "notes": ["Sites are numbered by element in the order of the structure's list, and are given only where an element's atoms differ by 0.05 e or more.", "A Bader charge is not an oxidation state: in a salt it's usually smaller, and in an alloy it also counts how the atoms share the space.", "Our own script averages the atoms' charges, and gives any maximum of the density on a bond between two like atoms of a non-metal or metalloid to those atoms.", "Electrons between the atoms, as in an electride, count as an atom's unless the density has a maximum there."], "caution": "The crystal's structure or ground state is in some doubt; see the notes after the results.", "values": {"mean_charges_e": {"Ge": 0.81, "Nb": 1.44, "Se": -0.82}, "charges_of_unlike_sites_e": {"Se1": -0.78, "Se2": -0.84}, "mean_basin_volumes_Å3": {"Ge": 18.4, "Nb": 14.3, "Se": 27.7}}, "structure": {"cell": {"a": 6.989, "c": 14.051}, "sites": [["Ge", "2a", 0, 0, 0], ["Nb", "2b", 0, 0, 0.25], ["Nb", "6h", 0.4907, 0.9814, 0.25], ["Se", "4f", "1/3", "2/3", 0.1269], ["Se", "12k", 0.1686, 0.3372, 0.6335]], "relaxed_in": "r²SCAN", "starting_structure": "a guess, made by putting other elements into another crystal's structure, and relaxing or resizing it with learned potentials"}, "ground_state": {"method": "r²SCAN", "program": "our DFT code", "energy_above_hull_meV_per_atom": 15, "magnetic_order": "none"}, "notes_on_the_results": {"notes": ["The remaining notes are on the crystal's structure and ground state.", "Learned potentials relaxed some other structures of this formula and put them higher, and DFT didn't calculate them, so one may still be lower."]}, "run_times": {"this_property": ["Our DFT code, r²SCAN single point with Bader charges (26 atoms, 196 k-points): 40 s on 16 vCPUs (Intel Xeon)."]}}